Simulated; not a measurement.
{"title": "Diffusion of Cl through Ta₂C, as an interstitial", "series": ["Cl in conducting carbides, between the sites", "Light impurities in Ta₂C, between the sites"], "method": "Plane-wave PAW DFT in VASP 6.6.1, in a neutral periodic cell of the ideal crystal, of fixed size, with no spin–orbit coupling. The supercells have no spin, though PBEsol tested the guest's main structures for a moment. The learned potentials PET-OMat-S 1.0 and PET-MAD-S 1.6 proposed structures and shaped the optimiser's steps, and give none of the values. r²SCAN relaxed them with quicker settings: a coarse 2×2×2 k-mesh, a smearing of 0.2 eV, a cutoff of 400 eV, and softer PAW datasets, some with fewer semicore shells. Those also gave the guest's force constants, by central differences with the host held still. Its final energies are single points at 500 eV, with the recommended or harder datasets, on a 5×5×5 mesh in the coarse mesh's density (Harris's energy), extrapolated from a smearing of 0.1 eV to none. For those each structure was given any symmetry that it had within 0.1 Å, and stretched to those datasets' lattice, which was relaxed at 800 eV. r²SCAN+rVV10, PBEsol and RPBE gave single points at those structures on the coarse mesh, stretched to each one's own lattice (for r²SCAN+rVV10 only to first order, by the pressure), and take r²SCAN's correction for the mesh and its force constants. Each relaxed its own gases and elements.", "search": "Between them the potentials found 47 forms and tried 140 paths. r²SCAN's runs on those that could matter numbered 72 for single points, 10 for relaxations and 12 for searches for saddles. Each new saddle that converged was followed down to its ends. Twenty random cases were searched again, harder and from another seed but with the same potentials. They gave no path that was over 0.02 eV (1%) lower. The guest may push out a host atom that stays near, but the crystal has no other defect. In a real film, grain boundaries are often much faster than the lattice.", "definitions": "A migration barrier is the highest saddle of the lowest path found on which the guest can travel without end in those directions, over its lowest form. Directions are on the conventional cell's three axes. The diffusivity is a lone interstitial's, from harmonic transition-state theory for each hop found, summed over the crystal's network of them. It counts only the guest's own vibrations, and leaves out the host's, tunnelling, recrossing, expansion, melting and changes of phase. The theory fails where a barrier is under a few kT, and an error of 0.1 eV is 0.75 decades at 400 °C. The activation energy and D₀ are those of the tangent to ln D against 1/kT. The permeability is the interstitials' steady flux times a film's thickness, with 1 bar of each named gas on one side and no guest on the other. It assumes a dilute solution, surfaces in equilibrium with the gases, and that no compound of the guest forms, so under a reactive gas it's only a coefficient, to be scaled down to the guest's real activity. A relaxation volume is the defect's swelling of the crystal at a fixed shape: the rise in the cell's pressure times its volume, over the bulk modulus for an even scaling of the perfect crystal. A free crystal's can differ much where the crystal is anisotropic or its atoms shift under pressure, and a small one even in sign. The strain energy is roughly what the even swelling would release, and hasn't been taken off.", "known_errors": "We found no sound measurement for this sort of guest and host, so these values are unchecked. In tests, a still finer mesh moved barriers by up to 0.04 eV (3%) in eight cases, harder datasets at 600 eV by up to 0.01 eV (1%) in six, and a self-consistent density by as much in five. The fine mesh's own correction can be 0.2 eV (about 10%), so the path that the coarse one chose may not be quite the lowest. The cell's size wasn't tested. Relaxation volumes come from the coarse mesh, and were up to 12% off for five interstitials, and probably about 20% for copper's vacancy, though one doubtful test gave 50%. A hop that seemed to lie well under the highest had only one single point, which can miss its top.", "doubts": ["Some of these results are doubtful; see the notes after them."], "host": {"name": "Ta₂C", "structure": "anti-CdI₂ type", "space_group": "P-3m1 (164)", "r²SCAN lattice constants, Å": [3.113, 3.113, 4.946], "r²SCAN bulk modulus, under a uniform stretch with no relaxation, GPa": 289, "supercell": "108 sites, about 12 Å or more from their images", "formation energy, eV per atom": {"r²SCAN": -0.72, "r²SCAN+rVV10": -0.72, "PBEsol": -0.66, "RPBE": -0.65}, "r²SCAN mean Bader charges, e": {"Ta": 0.97, "C": -1.94}}, "traps": "In r²SCAN, the C vacancy binds this guest by 3.63 eV. In r²SCAN, the Ta vacancy binds this guest by 5.97 eV. With vacancies in equilibrium, r²SCAN has at most about 10^-4 of the guests as interstitials at 400 °C. So a measured diffusivity would be that much lower, unless the guest moves faster with vacancies, which wasn't calculated. Such traps lower the effective diffusivity, but not the steady permeation by interstitials.", "values": {"migration barrier within the (0 0 1) plane, eV": {"static": {"r²SCAN": 2.33, "r²SCAN+rVV10": 2.4, "PBEsol": 2.67, "RPBE": 2.2}, "with zero-point energies": {"r²SCAN": 2.33, "r²SCAN+rVV10": 2.4, "PBEsol": 2.67, "RPBE": 2.2}}, "migration barrier in all three dimensions, eV": {"static": {"r²SCAN": 3.7, "r²SCAN+rVV10": 3.77, "PBEsol": 3.86, "RPBE": 3.54}, "with zero-point energies": {"r²SCAN": 3.69, "r²SCAN+rVV10": 3.76, "PBEsol": 3.85, "RPBE": 3.53}}, "agreement": "r²SCAN, r²SCAN+rVV10, PBEsol and RPBE put the lowest static barrier from 2.20 to 2.67 eV, a spread of 20% of r²SCAN's value.", "diffusivity in the fastest direction": {"direction, in r²SCAN at 400 °C": "within the (0 0 1) plane", "log₁₀ D, with D in m²/s": {"100 °C": {"r²SCAN": -39.0, "r²SCAN+rVV10": -39.9, "PBEsol": -43.2, "RPBE": -37.1}, "400 °C": {"r²SCAN": -25.0, "r²SCAN+rVV10": -25.5, "PBEsol": -27.2, "RPBE": -23.9}, "800 °C": {"r²SCAN": -18.5, "r²SCAN+rVV10": -18.8, "PBEsol": -19.9, "RPBE": -17.8}}, "activation energy at 400 °C, eV": {"r²SCAN": 2.33, "r²SCAN+rVV10": 2.39, "PBEsol": 2.65, "RPBE": 2.19}, "log₁₀ D₀ at 400 °C, with D₀ in m²/s": {"r²SCAN": -7.6, "r²SCAN+rVV10": -7.6, "PBEsol": -7.4, "RPBE": -7.6}}, "diffusivity in the slowest direction": {"direction, in r²SCAN at 400 °C": "along [0 0 1]", "log₁₀ D, with D in m²/s": {"100 °C": {"r²SCAN": -56.8, "r²SCAN+rVV10": -57.7, "PBEsol": -58.6, "RPBE": -54.6}, "400 °C": {"r²SCAN": -34.6, "r²SCAN+rVV10": -35.1, "PBEsol": -35.6, "RPBE": -33.4}, "800 °C": {"r²SCAN": -24.3, "r²SCAN+rVV10": -24.6, "PBEsol": -25.0, "RPBE": -23.6}}, "activation energy at 400 °C, eV": {"r²SCAN": 3.69, "r²SCAN+rVV10": 3.76, "PBEsol": 3.82, "RPBE": 3.52}, "log₁₀ D₀ at 400 °C, with D₀ in m²/s": {"r²SCAN": -7.0, "r²SCAN+rVV10": -7.0, "PBEsol": -7.0, "RPBE": -7.0}}, "log₁₀ of the permeability in the fastest direction, in atoms m⁻¹ s⁻¹": {"under Cl₂": {"100 °C": {"r²SCAN": -78.2, "r²SCAN+rVV10": -76.6, "PBEsol": -68.8, "RPBE": -78.3}, "400 °C": {"r²SCAN": -35.8, "r²SCAN+rVV10": -34.9, "PBEsol": -30.6, "RPBE": -35.8}, "800 °C": {"r²SCAN": -16.0, "r²SCAN+rVV10": -15.5, "PBEsol": -12.8, "RPBE": -16.1}}, "under HCl and H₂": {"100 °C": {"r²SCAN": -91.5, "r²SCAN+rVV10": -89.8, "PBEsol": -81.6, "RPBE": -90.8}, "400 °C": {"r²SCAN": -43.3, "r²SCAN+rVV10": -42.4, "PBEsol": -37.8, "RPBE": -42.9}, "800 °C": {"r²SCAN": -20.9, "r²SCAN+rVV10": -20.3, "PBEsol": -17.5, "RPBE": -20.7}}}}, "the lowest form, in r²SCAN": {"form": "The guest is on a site of C, 0.01 Å from its centre. An atom of C (4.0 Å from the guest) lies off the sites, or shares one.", "guest's nearest atoms' distances, Å": {"Ta": [2.36, 2.36, 2.37, 2.37, 2.37, 2.37]}, "guest's Bader charge, e": -1.15, "guest's Bader volume, Å³": 14.3, "quanta of the guest's vibrations, meV": [45, 47, 48], "relaxation volume, Å³": 12.4, "strain energy of the fixed cell, eV": 0.09, "atoms around the guest (x y z from it, Å)": "Ta -0.01 1.94 1.34; Ta 1.68 0.98 -1.34; Ta -1.71 -0.98 1.31; Ta -1.69 0.97 -1.35; Ta 1.68 -0.98 1.36; Ta 0.00 -1.93 -1.38; C 3.12 0.00 0.00; C 1.56 -2.70 -0.01; C 1.55 2.71 0.01; C -1.57 -2.70 -0.13; C -1.58 2.71 0.00; C -3.15 0.02 -0.02"}, "the highest saddle for travel within the (0 0 1) plane, in r²SCAN": {"on a hop in which": "the guest moves 1.87 Å", "form": "The guest lies 1.7 Å from the nearest site, which is one of Ta.", "guest's nearest atoms' distances, Å": {"Ta": [2.13, 2.18, 2.18, 2.56], "C": [2.53]}, "guest's Bader charge, e": -1.06, "guest's Bader volume, Å³": 14.1, "quanta of the guest's vibrations across the path, meV": [69, 74], "relaxation volume, Å³": 19.0, "strain energy of the fixed cell, eV": 0.22, "atoms around the guest (x y z from it, Å)": "Ta 0.00 -0.81 1.97; Ta 1.91 0.25 -1.02; Ta -1.91 0.25 -1.02; C 0.00 1.16 -2.25; Ta 0.00 -2.41 -0.89; Ta 1.56 2.00 1.60; Ta -1.56 2.00 1.60; Ta 0.00 2.89 -0.93; C 1.58 -1.56 -2.18; C -1.58 -1.56 -2.18; C 0.00 1.13 2.91; Ta 0.00 -0.64 -3.41"}, "the highest saddle for travel in all three dimensions, in r²SCAN": {"on a hop in which": "an atom of C moves 2.21 Å", "form": "The guest lies 2.03 Å from the nearest site, which is one of Ta. Site with no atom of its own within 0.7 Å: C (2.2 Å from the guest). An atom of C (3.5 Å from the guest) lies off the sites, or shares one.", "guest's nearest atoms' distances, Å": {"Ta": [2.25, 2.25, 2.26, 2.41, 2.41, 2.41], "C": [2.83]}, "guest's Bader charge, e": -1.31, "guest's Bader volume, Å³": 14.2, "quanta of the guest's vibrations, meV": [40, 48, 49], "relaxation volume, Å³": 17.7, "strain energy of the fixed cell, eV": 0.19, "atoms around the guest (x y z from it, Å)": "Ta -0.05 2.01 -1.01; Ta 1.72 -1.05 -1.01; Ta -1.66 -0.96 -1.18; Ta 1.59 0.92 1.56; Ta -1.62 0.90 1.55; Ta -0.03 -1.85 1.55; C -0.02 -0.01 2.83; C -0.50 -0.29 -3.41"}, "path": {"about": "These hops can be repeated without end, with any steps between forms that differ by under 0.35 Å, which are taken to have no barrier and aren't listed. Energies here are r²SCAN's with the quicker settings, which can be 0.1 eV or more off, over form A, which is the lowest. A form with no energy wasn't fully relaxed in DFT, and its shape may be a learned potential's. A is in none of these hops, so the barrier includes their forms' height over it, and reaching them from A may cost more.", "forms": {"A": {"energy, eV": 0.0, "form": "The guest is on a site of C, 0.01 Å from its centre. An atom of C (4.0 Å from the guest) lies off the sites, or shares one.", "guest's nearest atoms' distances, Å": {"Ta": [2.36, 2.36, 2.37, 2.37, 2.37, 2.37]}}, "B": {"energy, eV": 0.43, "form": "The guest lies 2.17 Å from the nearest site, which is one of Ta.", "guest's nearest atoms' distances, Å": {"Ta": [2.31, 2.31, 2.31, 2.31, 2.31, 2.31], "C": [2.64, 2.64]}}, "C": {"energy, eV": 1.78, "form": "The guest lies 1.73 Å from the nearest site, which is one of Ta.", "guest's nearest atoms' distances, Å": {"Ta": [2.13, 2.22, 2.22, 2.22], "C": [2.7, 2.7, 2.7]}}}, "hops": [{"from": "B", "to": "C", "in which": "the guest moves 1.87 Å", "top, eV": 2.26}, {"from": "C", "to": "B", "in which": "the guest moves 1.87 Å", "top, eV": 2.26}]}, "notes_on_the_results": {"doubts": ["This crystal has empty places, and in the lowest interstitial at least one of its atoms has left its own site, which may take a high barrier. The values assume that such an atom stays near, though it may go off altogether and leave the guest with a vacancy. By the quicker settings, the guest in the undisturbed crystal lies about 0.4 eV higher, and would have a higher solution energy, a stronger binding to vacancies and perhaps a lower barrier, by up to that much.", "At a limiting saddle it's mostly the host's atoms that move, so its prefactor assumes a quantum of 20 meV for them.", "The barrier of a further direction rests on a hop that DFT checked only by single points, as no descent from a saddle confirmed it. Without that hop the quicker settings give 3.73 eV, in place of 3.63."]}, "run_times": ["a perfect crystal, relaxed in r²SCAN in VASP, 4 runs (1 to 3 atoms): 60 to 359 s each on 32 vCPUs (AMD EPYC, Intel Xeon).", "a perfect crystal, relaxed in PBEsol in VASP, 3 runs (1 to 3 atoms): 49 to 291 s each on 32 vCPUs (AMD EPYC, Intel Xeon).", "a perfect crystal, relaxed in RPBE in VASP, 3 runs (1 to 3 atoms): 35 to 324 s each on 32 vCPUs (AMD EPYC, Intel Xeon).", "a perfect crystal, relaxed in r²SCAN+rVV10 in VASP, 3 runs (1 to 3 atoms): 68 to 536 s each on 32 vCPUs (AMD EPYC).", "a reference gas, relaxed in r²SCAN in VASP, with its vibrations, 3 runs (2 atoms): 197 to 272 s each on 16 vCPUs (AMD EPYC).", "a reference gas, relaxed in PBEsol in VASP, with its vibrations, 3 runs (2 atoms): 118 to 195 s each on 16 vCPUs (AMD EPYC).", "a reference gas, relaxed in RPBE in VASP, with its vibrations, 3 runs (2 atoms): 90 to 118 s each on 16 vCPUs (AMD EPYC).", "a reference gas, relaxed in r²SCAN+rVV10 in VASP, with its vibrations, 3 runs (2 atoms): 550 to 918 s each on 16 vCPUs (AMD EPYC).", "single points in r²SCAN and r²SCAN+rVV10 in VASP, with Bader charges by critic2, and r²SCAN's levels on the fine mesh, 10 runs (108 to 109 atoms): 3,573 to 7,480 s each on 32 vCPUs (AMD EPYC, Intel Xeon).", "a PBEsol single point in VASP, on the coarse mesh, 10 runs (108 to 109 atoms): 629 to 917 s each on 16 vCPUs (AMD EPYC, Intel Xeon).", "a RPBE single point in VASP, on the coarse mesh, 10 runs (108 to 109 atoms): 663 to 1,441 s each on 16 vCPUs (AMD EPYC, Intel Xeon).", "a search for forms and paths with the learned potential PET-OMat-S 1.0, which only proposes structures (109 atoms): 495 s on 8 vCPUs (Intel Xeon).", "a search for forms and paths with the learned potential PET-MAD-S 1.6, which only proposes structures (109 atoms): 861 s on 8 vCPUs (Intel Xeon).", "the choice of the next runs, with any further paths from the learned potential PET-OMat-S 1.0, 14 runs: 3 to 207 s each on 4 vCPUs (AMD EPYC, Intel Xeon).", "a r²SCAN single point in VASP, to screen a proposed structure, 72 runs (109 atoms): 414 to 1,427 s each on 16 vCPUs (AMD EPYC, Intel Xeon).", "a r²SCAN relaxation in VASP, with the guest's force constants, 10 runs (109 atoms): 1,378 to 3,009 s each on 32 vCPUs (AMD EPYC, Intel Xeon).", "a r²SCAN search for a saddle in VASP, with the guest's force constants and a descent to its ends, 10 runs (109 atoms): 868 to 6,271 s each on 32 vCPUs (AMD EPYC, Intel Xeon).", "a r²SCAN search for a saddle in VASP, from an elastic band, with the guest's force constants and a descent to its ends, 2 runs (109 atoms): 4,664 to 9,047 s each on 32 vCPUs (AMD EPYC).", "PBEsol single points in VASP, with and without spin, 2 runs (109 atoms): 1,345 to 1,750 s each on 16 vCPUs (AMD EPYC)."]}